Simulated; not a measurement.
{"material": "Fddd TiSi₂(111) on P4/nmm NaMgAs(001)", "family": "metals on semiconductors and insulators", "design": {"substrate": "NaMgAs", "film": "TiSi2", "fit": 1}, "method": "One abrupt interface between two stoichiometric slabs in vacuum, at 0 K, with the film strained to the substrate. Indices are on the axes of each space group's standard setting. Each crystal was relaxed beforehand in r²SCAN+rVV10 in VASP. The learned potential PET-MAD ranked its faces and endings, and with D3 chose the arrangement, and but for magnetic metals and some other magnets set the film's thinning and inner displacements and each slab's far face, which DFT holds as they are. r²SCAN+rVV10 in our DFT code (PAW, 480 eV, dipole correction) relaxed up to 6 Å on each side of the interface, and the same atoms of each slab alone, for up to three pairs of endings. The values are those of the pair with the highest work of separation less the cost of its two cuts, which is the potential's less what the bare slabs gain in DFT. Band edges are those of the unstrained bulk crystals in HSE06, plus any spin–orbit shift from r²SCAN in VASP, lined up by the atoms' potentials in each slab's middle, and followed to the interface along any field there.", "check_against_measurements": {"summary": "The barriers were compared with published measurements on 249 pairs, whatever face was measured and with a pair's two barriers related by its measured gap, and were 0.45 eV off for electrons and 0.53 for holes (root mean square), with the largest misses on wide gaps. Their differences between two substrates under one metal beat predicting none, though for electrons only narrowly without the gaps of over 5 eV, but those between two metals on one substrate didn't: they were 0.44 eV off against 0.38, though 70% of those measured at 0.2 eV or more had the right sign. The works were compared with those of 62 pairs, mostly from liquid drops on ceramics or glass and then raised by 28% (the median by which the solid metals' calculated surface energies exceed their liquids' measured surface tensions), and were 0.76 J/m² too high on average, most of all on nitrides, SiC and diamond, and their differences were worse than predicting none (1.04 against 0.54 J/m²). The dipole is unchecked. Where two metals' barriers were calculated to differ by 0.65 eV or more, the measured difference was typically a third of that, so a ranking of metals is the calculation's, and may not hold in real contacts. The 25 electron barriers that were calculated at 0.6 eV or less, with 1.5 eV or more for holes, were 0.5 eV too low on average. About a fifth of the library was added after this comparison: most of its magnets, ordered alloys and semimetals, every crystal of over 24 atoms, and those with Pr, Nd or a noble gas. Eleven electron barriers with those metals, seven of them Cr's, were then 0.77 eV off, or 0.43 without Cr on BN, which was 2.2 eV too low. Three more were stopped unfinished.", "properties": {"electron barrier": {"bar": "missed, with an error in a change of substrate of 0.63 eV, against a bar of 0.40 and 1.31 for predicting no change", "least_change_taken_as_resolved": "0.65 eV"}, "hole barrier": {"bar": "missed, with an error in a change of substrate of 0.80 eV, against a bar of 0.40 and 1.71 for predicting no change", "least_change_taken_as_resolved": "0.8 eV"}}, "failed": {"a barrier's change between two metals on one substrate": "an error of 0.44 eV, against a bar of 0.40 and 0.38 for predicting no change", "work of separation": "an error in a change of 1.04 J/m², against a bar of 0.45 and 0.54 for predicting no change"}}, "known_limit": "Against measurements of liquid metals on crystals with a gap, this method's works of separation did worse than predicting no change. They are those of ideal, clean faces, and can be many times the measured ones, above all on diamond, SiC and nitrides.", "warnings": ["Nothing tests how far the two crystals would react in time, or whether this interface could be grown. Other faces, endings or oxygen contents can give very different values."], "caution": "Some of these results are doubtful; see the notes after them.", "substrate": {"formula": "NaMgAs", "space_group": "P4/nmm", "lattice_lengths_A": [4.365, 4.365, 7.084], "face": "(001)", "cells_in_the_ending": 1, "outer_planes_before_relaxing": "Na, As at 1.0 Å, Mg₂ at 2.6 Å", "on_the_relaxed_bare_face": "each element's outermost atom lies at a depth of 0.0 Å for Na, 0.9 Å for As and 2.5 Å for Mg", "hse06_gap_eV": 1.76, "r2scan_rvv10_gap_without_spin_orbit_coupling_eV": 1.73, "spin_orbit_coupling_included": true, "bare_ionisation_energy_eV": 3.19, "bare_electron_affinity_eV": 1.44}, "film": {"formula": "TiSi2", "space_group": "Fddd", "lattice_lengths_A": [4.777, 8.226, 8.508], "face": "(111)", "cells_in_the_ending": 1, "outer_planes_before_relaxing": "Si, Si at 0.9 Å, Ti at 1.3 Å, Ti at 2.2 Å (the cut goes through a plane of Si₂, and leaves it partly filled, with Si)", "on_the_relaxed_bare_face": "each element's outermost atom lies at a depth of 0.0 Å for Si and 1.0 Å for Ti", "note": "The lattice lengths are the unstrained crystal's, and the bare levels the strained film's.", "bare_work_function_eV": 4.59}, "fit": "6 cells of TiSi₂(111) on 7 of NaMgAs(001), with [10-1] along [120], in 133.4 Å² and 270 atoms; the film is strained by +1.6% and −2.8% in the plane and +0.2% along its normal", "values": {"electron_barrier_eV": 1.15, "hole_barrier_eV": 0.6, "work_of_separation_J_per_m2": 0.55, "shortest_distance_across_A": 2.58, "interface_dipole_eV": 1.99}, "standard_errors": {}, "definitions": {"electron_barrier_eV": "The substrate's conduction edge less the Fermi level.", "hole_barrier_eV": "The Fermi level less the substrate's valence edge.", "work_of_separation_J_per_m2": "The energy to part the interface into two relaxed slabs, with the film still strained.", "shortest_distance_across_A": "The shortest distance between an atom of the substrate and one of the film.", "interface_dipole_eV": "How far joining raises the film's levels against the substrate's, from where a common vacuum level puts them."}, "search": ["the learned potential PET-MAD, with D3's dispersion, relaxed 32 placings, and has a work of separation of 0.73 J/m² for this one", "NaMgAs ends, before relaxing and in one cell of its face, in Na, As at 1.0 Å, Mg₂ at 2.6 Å", "TiSi₂ ends, before relaxing and in one cell of its face, in Si, Si at 0.9 Å, Ti at 1.3 Å, Ti at 2.2 Å (the cut goes through a plane of Si₂, and leaves it partly filled, with Si)"], "other_endings": [], "bonding": "shortest distance across 2.58 Å (Si–As, the film's atom first); contacts within 1.17 times their covalent radii and 0.7 Å of both atoms' shortest: Si–As 0.7 per nm² at 2.58 Å, Si–Na 9.0 per nm² at 2.83–3.24 Å, Ti–Na 7.5 per nm² at 3.15–3.65 Å", "structure": {"cell_A": [[4.365, 8.731, 0.0], [-13.096, 4.365, 0.0], [0.0, 0.0, 50.4]], "symbols": "Na As Mg Mg As Na Na As Mg Mg As Na Na As Mg Mg As Na Na As Mg Mg As Na Na As Mg Mg As Na Na As Mg Mg As Na Na As Mg Mg As Na Na As Mg Mg As Na Na As Mg Mg As Na Na As Mg Mg As Na Na As Mg Mg As Na Na As Mg Mg As Na Na As Mg Mg As Na Na As Mg Mg As Na Na As Mg Mg As Na Na As Mg Mg As Na Na As Mg Mg As Na Na As Mg Mg As Na Na As Mg Mg As Na Na As Mg Mg As Na Na As Mg Mg As Na Si Si Ti Ti Si Si Si Si Ti Ti Si Si Si Si Ti Ti Si Si Si Si Ti Ti Si Si Si Si Ti Ti Si Si Si Si Ti Ti Si Si Si Si Ti Ti Si Si Si Si Ti Ti Si Si Si Si Ti Ti Si Si Si Si Ti Ti Si Si Si Si Ti Ti Si Si Si Si Ti Ti Si Si Si Si Ti Ti Si Si Si Si Ti Ti Si Si Si Si Ti Ti Si Si Si Si Ti Ti Si Si Si Si Ti Ti Si Si Si Si Ti Ti Si Si Si Si Ti Ti Si Si Si Si Ti Ti Si Si Si Si Ti Ti Si Si Si Si Ti Ti Si Si Si Si Ti Ti Si Si Si Si Ti Ti Si Si", "substrate_atoms": 126, "positions_from_the_learned_potential_A": [[-8.74, 6.55, 7.68], [-6.56, 4.37, 8.6], [-8.74, 4.36, 10.16], [-6.56, 6.55, 10.16], [-8.74, 6.55, 11.69], [-6.55, 4.37, 12.71], [-8.73, 6.55, 14.62], [-6.55, 4.37, 15.66], [-8.73, 4.37, 17.2], [-6.55, 6.55, 17.2], [-8.73, 6.55, 18.75], [-6.55, 4.37, 19.79], [-8.73, 6.55, 21.7], [-6.53, 4.42, 22.69], [-8.74, 4.36, 24.18], [-6.48, 6.58, 24.21], [-8.7, 6.53, 25.77], [-6.61, 4.57, 26.67], [-8.74, 10.92, 7.68], [-6.56, 8.73, 8.6], [-8.74, 8.73, 10.16], [-6.56, 10.91, 10.16], [-8.74, 10.92, 11.69], [-6.55, 8.73, 12.71], [-8.73, 10.91, 14.62], [-6.55, 8.73, 15.66], [-8.73, 8.73, 17.2], [-6.55, 10.91, 17.2], [-8.73, 10.91, 18.75], [-6.55, 8.73, 19.79], [-8.73, 10.91, 21.7], [-6.52, 8.75, 22.72], [-8.7, 8.75, 24.2], [-6.56, 10.93, 24.27], [-8.75, 10.87, 25.79], [-6.55, 8.62, 26.82], [-4.37, 6.55, 7.68], [-2.19, 4.37, 8.6], [-4.38, 4.36, 10.16], [-2.19, 6.55, 10.16], [-4.37, 6.55, 11.69], [-2.18, 4.37, 12.71], [-4.37, 6.55, 14.62], [-2.18, 4.37, 15.66], [-4.37, 4.37, 17.2], [-2.18, 6.55, 17.2], [-4.37, 6.55, 18.75], [-2.18, 4.37, 19.79], [-4.37, 6.55, 21.7], [-2.2, 4.34, 22.71], [-4.34, 4.4, 24.26], [-2.2, 6.57, 24.25], [-4.34, 6.58, 25.81], [-1.97, 4.33, 26.82], [-4.37, 10.92, 7.68], [-2.19, 8.73, 8.6], [-4.38, 8.73, 10.16], [-2.19, 10.91, 10.16], [-4.37, 10.92, 11.69], [-2.18, 8.73, 12.71], [-4.37, 10.91, 14.62], [-2.18, 8.73, 15.66], [-4.37, 8.73, 17.2], [-2.18, 10.91, 17.2], [-4.37, 10.91, 18.75], [-2.18, 8.73, 19.79], [-4.37, 10.91, 21.7], [-2.17, 8.77, 22.72], [-4.32, 8.77, 24.3], [-6.54, 2.23, 24.21], [-4.38, 11.0, 25.74], [-2.22, 9.71, 27.16], [-0.01, 2.19, 7.68], [-10.92, 4.37, 8.6], [4.35, 8.73, 10.16], [-10.92, 6.55, 10.16], [-0.01, 2.18, 11.69], [-10.91, 4.37, 12.71], [0.0, 2.18, 14.62], [-10.91, 4.37, 15.66], [0.0, 0.0, 17.2], [-10.91, 6.55, 17.2], [0.0, 2.18, 18.75], [-10.91, 4.37, 19.79], [0.0, 2.18, 21.7], [-10.94, 4.35, 22.71], [4.31, 8.71, 24.31], [-10.95, 6.51, 24.22], [0.02, 2.17, 25.79], [-10.89, 4.4, 26.91], [-0.01, 6.55, 7.68], [2.17, 4.37, 8.6], [-0.01, 4.36, 10.16], [2.17, 6.55, 10.16], [-0.01, 6.55, 11.69], [-10.91, 8.73, 12.71], [0.0, 6.55, 14.62], [-10.91, 8.73, 15.66], [0.0, 4.37, 17.2], [2.18, 6.55, 17.2], [0.0, 6.55, 18.75], [-10.91, 8.73, 19.79], [0.0, 6.55, 21.7], [-10.88, 8.69, 22.69], [0.0, 4.32, 24.2], [2.16, 6.53, 24.21], [-0.03, 6.46, 25.68], [-10.68, 8.55, 26.62], [-4.37, 2.19, 7.68], [2.17, 8.73, 8.6], [-0.01, 8.73, 10.16], [-2.19, 2.18, 10.16], [-4.37, 2.18, 11.69], [2.18, 8.73, 12.71], [-4.37, 2.18, 14.62], [2.18, 8.73, 15.66], [0.0, 8.73, 17.2], [-2.18, 2.18, 17.2], [-4.37, 2.18, 18.75], [2.18, 8.73, 19.79], [-4.37, 2.18, 21.7], [2.16, 8.74, 22.74], [-0.02, 8.73, 24.33], [-2.18, 2.15, 24.32], [-4.39, 2.27, 25.83], [1.84, 7.71, 27.25], [2.6, 6.89, 42.72], [-1.8, 1.84, 42.11], [-10.65, 5.76, 41.77], [4.1, 8.65, 40.97], [0.23, 2.41, 40.37], [-2.5, 0.95, 39.61], [-11.37, 4.82, 39.37], [3.41, 7.76, 38.38], [-0.49, 1.49, 38.07], [-10.5, 5.83, 37.17], [-7.83, 12.67, 36.83], [0.36, 2.48, 35.89], [-1.22, 0.53, 35.64], [-11.22, 4.89, 34.7], [-8.55, 11.73, 34.37], [-0.37, 1.52, 33.45], [2.27, 8.35, 33.16], [-12.05, 4.04, 32.14], [-11.44, 6.44, 31.94], [-1.13, 0.58, 31.14], [-0.6, 3.09, 30.58], [-8.46, 11.87, 29.72], [-12.08, 5.6, 29.5], [-1.13, 0.91, 28.75], [0.42, 2.52, 42.72], [0.39, 6.2, 42.11], [-8.47, 10.12, 41.77], [1.91, 4.29, 40.97], [2.41, 6.78, 40.37], [-0.31, 5.31, 39.61], [-9.19, 9.18, 39.37], [1.23, 3.4, 38.38], [1.69, 5.86, 38.07], [-8.32, 10.2, 37.17], [-10.01, 8.31, 36.83], [2.54, 6.85, 35.89], [0.96, 4.89, 35.64], [-9.04, 9.26, 34.7], [-10.74, 7.37, 34.37], [1.82, 5.89, 33.47], [0.1, 3.98, 33.16], [-9.83, 8.4, 32.18], [-9.26, 10.82, 31.92], [1.11, 4.95, 31.2], [1.55, 7.44, 30.61], [-10.51, 7.47, 29.8], [-10.03, 9.94, 29.45], [0.86, 4.83, 28.88], [-1.04, 9.8, 42.72], [-5.43, 4.75, 42.11], [-1.19, 4.3, 41.77], [-3.91, 2.83, 40.97], [-3.41, 5.32, 40.37], [-6.13, 3.86, 39.61], [-1.92, 3.36, 39.37], [-4.59, 1.94, 38.38], [-4.13, 4.4, 38.07], [-1.04, 4.38, 37.17], [-2.73, 2.49, 36.83], [-3.28, 5.4, 35.89], [-4.86, 3.44, 35.64], [-1.77, 3.44, 34.7], [-3.46, 1.55, 34.37], [-4.01, 4.43, 33.47], [-5.73, 2.53, 33.16], [-2.61, 2.56, 32.16], [-2.0, 4.96, 31.97], [-4.78, 3.53, 31.15], [-4.25, 6.0, 30.62], [-3.37, 1.54, 29.75], [-2.82, 4.03, 29.62], [-4.94, 3.32, 28.72], [-3.22, 5.43, 42.72], [-3.25, 9.11, 42.11], [0.99, 8.67, 41.77], [-1.72, 7.2, 40.97], [-1.23, 9.69, 40.37], [-3.95, 8.22, 39.61], [0.27, 7.73, 39.37], [-2.41, 6.31, 38.38], [-1.95, 8.77, 38.07], [1.14, 8.74, 37.17], [-0.55, 6.85, 36.83], [-1.1, 9.76, 35.89], [-2.67, 7.8, 35.64], [0.42, 7.8, 34.7], [-1.28, 5.91, 34.37], [-1.83, 8.8, 33.47], [-3.54, 6.9, 33.14], [-0.43, 6.92, 32.18], [0.17, 9.33, 31.94], [-2.56, 7.89, 31.11], [-2.03, 10.37, 30.59], [-1.19, 5.92, 29.8], [-0.67, 8.37, 29.48], [-2.96, 7.44, 28.72], [-9.04, 3.98, 42.72], [-9.07, 7.66, 42.11], [-4.83, 7.21, 41.77], [-7.55, 5.74, 40.97], [-7.05, 8.23, 40.37], [-9.77, 6.77, 39.61], [-5.55, 6.27, 39.37], [-8.23, 4.85, 38.38], [-7.77, 7.31, 38.07], [-4.68, 7.29, 37.17], [-6.37, 5.4, 36.83], [-6.92, 8.31, 35.89], [-8.49, 6.35, 35.64], [-5.4, 6.35, 34.7], [-7.1, 4.46, 34.37], [-7.65, 7.34, 33.47], [-9.35, 5.45, 33.12], [-6.25, 5.48, 32.18], [-5.64, 7.88, 31.94], [-8.34, 6.45, 31.07], [-7.87, 8.94, 30.54], [-6.95, 4.53, 29.78], [-6.4, 6.98, 29.46], [-8.54, 6.35, 28.53], [-6.86, 8.34, 42.72], [-6.89, 12.02, 42.11], [-7.01, 2.85, 41.77], [-5.36, 10.11, 40.97], [-9.23, 3.87, 40.37], [-7.59, 11.13, 39.61], [-3.37, 10.64, 39.37], [-6.05, 9.22, 38.38], [-5.59, 11.68, 38.07], [-6.86, 2.92, 37.17], [-4.19, 9.76, 36.83], [-9.1, 3.94, 35.89], [-6.31, 10.71, 35.64], [-3.22, 10.71, 34.7], [-4.92, 8.82, 34.37], [-5.46, 11.72, 33.46], [-7.19, 9.81, 33.16], [-4.04, 9.84, 32.17], [-7.82, 3.51, 31.92], [-6.19, 10.78, 31.2], [-10.01, 4.54, 30.53], [-4.77, 8.89, 29.79], [-4.1, 11.36, 29.36], [-6.34, 10.76, 28.88]], "relaxed_positions_A": [[-8.74, 6.55, 7.68], [-6.56, 4.37, 8.6], [-8.74, 4.36, 10.16], [-6.56, 6.55, 10.16], [-8.74, 6.55, 11.69], [-6.55, 4.37, 12.71], [-8.73, 6.55, 14.62], [-6.55, 4.37, 15.66], [-8.73, 4.37, 17.2], [-6.55, 6.55, 17.2], [-8.73, 6.55, 18.75], [-6.55, 4.37, 19.79], [-8.73, 6.55, 21.7], [-6.58, 4.41, 22.67], [-8.76, 4.36, 24.19], [-6.52, 6.58, 24.2], [-8.72, 6.52, 25.82], [-6.62, 4.55, 26.7], [-8.74, 10.92, 7.68], [-6.56, 8.73, 8.6], [-8.74, 8.73, 10.16], [-6.56, 10.91, 10.16], [-8.74, 10.92, 11.69], [-6.55, 8.73, 12.71], [-8.73, 10.91, 14.62], [-6.55, 8.73, 15.66], [-8.73, 8.73, 17.2], [-6.55, 10.91, 17.2], [-8.73, 10.91, 18.75], [-6.55, 8.73, 19.79], [-8.73, 10.91, 21.7], [-6.58, 8.77, 22.71], [-8.72, 8.75, 24.24], [-6.59, 10.93, 24.29], [-8.76, 10.86, 25.85], [-6.55, 8.6, 26.86], [-4.37, 6.55, 7.68], [-2.19, 4.37, 8.6], [-4.38, 4.36, 10.16], [-2.19, 6.55, 10.16], [-4.37, 6.55, 11.69], [-2.18, 4.37, 12.71], [-4.37, 6.55, 14.62], [-2.18, 4.37, 15.66], [-4.37, 4.37, 17.2], [-2.18, 6.55, 17.2], [-4.37, 6.55, 18.75], [-2.18, 4.37, 19.79], [-4.37, 6.55, 21.7], [-2.2, 4.32, 22.74], [-4.39, 4.41, 24.24], [-2.22, 6.58, 24.25], [-4.4, 6.58, 25.76], [-2.2, 4.58, 26.86], [-4.37, 10.92, 7.68], [-2.19, 8.73, 8.6], [-4.38, 8.73, 10.16], [-2.19, 10.91, 10.16], [-4.37, 10.92, 11.69], [-2.18, 8.73, 12.71], [-4.37, 10.91, 14.62], [-2.18, 8.73, 15.66], [-4.37, 8.73, 17.2], [-2.18, 10.91, 17.2], [-4.37, 10.91, 18.75], [-2.18, 8.73, 19.79], [-4.37, 10.91, 21.7], [-2.18, 8.76, 22.71], [-4.35, 8.77, 24.28], [-6.57, 2.23, 24.2], [-4.4, 10.99, 25.73], [-2.26, 9.74, 27.2], [-0.01, 2.19, 7.68], [-10.92, 4.37, 8.6], [4.35, 8.73, 10.16], [-10.92, 6.55, 10.16], [-0.01, 2.18, 11.69], [-10.91, 4.37, 12.71], [0.0, 2.18, 14.62], [-10.91, 4.37, 15.66], [0.0, 0.0, 17.2], [-10.91, 6.55, 17.2], [0.0, 2.18, 18.75], [-10.91, 4.37, 19.79], [0.0, 2.18, 21.7], [-11.02, 4.4, 22.77], [4.27, 8.69, 24.39], [-10.96, 6.49, 24.34], [-0.08, 2.16, 25.97], [-10.82, 4.38, 27.02], [-0.01, 6.55, 7.68], [2.17, 4.37, 8.6], [-0.01, 4.36, 10.16], [2.17, 6.55, 10.16], [-0.01, 6.55, 11.69], [-10.91, 8.73, 12.71], [0.0, 6.55, 14.62], [-10.91, 8.73, 15.66], [0.0, 4.37, 17.2], [2.18, 6.55, 17.2], [0.0, 6.55, 18.75], [-10.91, 8.73, 19.79], [0.0, 6.55, 21.7], [-10.95, 8.64, 22.79], [-0.06, 4.36, 24.29], [2.13, 6.52, 24.28], [-0.07, 6.48, 25.76], [-10.61, 8.61, 26.7], [-4.37, 2.19, 7.68], [2.17, 8.73, 8.6], [-0.01, 8.73, 10.16], [-2.19, 2.18, 10.16], [-4.37, 2.18, 11.69], [2.18, 8.73, 12.71], [-4.37, 2.18, 14.62], [2.18, 8.73, 15.66], [0.0, 8.73, 17.2], [-2.18, 2.18, 17.2], [-4.37, 2.18, 18.75], [2.18, 8.73, 19.79], [-4.37, 2.18, 21.7], [2.14, 8.73, 22.78], [-0.05, 8.73, 24.37], [-2.24, 2.16, 24.36], [-4.43, 2.29, 25.83], [1.87, 7.72, 27.39], [2.64, 6.89, 42.79], [-1.76, 1.83, 42.18], [-10.61, 5.76, 41.84], [4.14, 8.65, 41.04], [0.27, 2.41, 40.44], [-2.46, 0.95, 39.68], [-11.33, 4.81, 39.44], [3.45, 7.76, 38.46], [-0.45, 1.49, 38.14], [-10.46, 5.83, 37.24], [-7.79, 12.67, 36.9], [0.4, 2.48, 35.97], [-1.18, 0.52, 35.72], [-11.18, 4.89, 34.78], [-8.51, 11.73, 34.44], [-0.33, 1.5, 33.51], [2.34, 8.35, 33.18], [-12.01, 4.02, 32.22], [-11.43, 6.41, 32.0], [-1.1, 0.57, 31.04], [-0.55, 3.07, 30.61], [-8.46, 11.83, 29.75], [-12.19, 5.53, 29.58], [-0.98, 1.39, 28.26], [0.45, 2.52, 42.79], [0.43, 6.2, 42.18], [-8.43, 10.12, 41.84], [1.95, 4.29, 41.04], [2.45, 6.78, 40.44], [-0.27, 5.31, 39.68], [-9.15, 9.18, 39.44], [1.27, 3.4, 38.46], [1.73, 5.86, 38.14], [-8.28, 10.2, 37.24], [-9.97, 8.3, 36.9], [2.58, 6.85, 35.97], [1.0, 4.89, 35.72], [-9.0, 9.26, 34.78], [-10.7, 7.37, 34.44], [1.87, 5.88, 33.52], [0.15, 3.97, 33.24], [-9.78, 8.38, 32.24], [-9.24, 10.79, 31.97], [1.12, 4.93, 31.25], [1.56, 7.37, 30.67], [-10.5, 7.4, 29.86], [-10.01, 9.91, 29.55], [0.85, 4.79, 28.94], [-1.0, 9.8, 42.79], [-5.39, 4.74, 42.18], [-1.15, 4.3, 41.84], [-3.87, 2.83, 41.04], [-3.37, 5.32, 40.44], [-6.09, 3.86, 39.68], [-1.88, 3.36, 39.44], [-4.55, 1.94, 38.46], [-4.09, 4.4, 38.14], [-1.0, 4.38, 37.24], [-2.69, 2.48, 36.9], [-3.24, 5.39, 35.97], [-4.82, 3.43, 35.72], [-1.73, 3.44, 34.78], [-3.42, 1.55, 34.44], [-3.96, 4.41, 33.53], [-5.67, 2.52, 33.21], [-2.53, 2.53, 32.23], [-1.98, 4.94, 32.04], [-4.73, 3.5, 31.16], [-4.21, 5.95, 30.67], [-3.22, 1.52, 29.74], [-2.77, 4.02, 29.65], [-4.89, 3.31, 28.73], [-3.18, 5.43, 42.79], [-3.21, 9.11, 42.18], [1.03, 8.67, 41.84], [-1.69, 7.2, 41.04], [-1.19, 9.69, 40.44], [-3.91, 8.22, 39.68], [0.31, 7.72, 39.44], [-2.37, 6.31, 38.46], [-1.91, 8.77, 38.14], [1.18, 8.74, 37.24], [-0.51, 6.85, 36.9], [-1.06, 9.76, 35.97], [-2.63, 7.8, 35.72], [0.46, 7.8, 34.78], [-1.24, 5.91, 34.44], [-1.77, 8.79, 33.52], [-3.49, 6.89, 33.22], [-0.4, 6.92, 32.25], [0.2, 9.32, 31.96], [-2.55, 7.9, 31.17], [-2.01, 10.34, 30.61], [-1.16, 5.93, 29.87], [-0.59, 8.39, 29.54], [-2.89, 7.49, 28.81], [-9.0, 3.98, 42.79], [-9.03, 7.65, 42.18], [-4.79, 7.21, 41.84], [-7.51, 5.74, 41.04], [-7.01, 8.23, 40.44], [-9.73, 6.77, 39.68], [-5.51, 6.27, 39.44], [-8.19, 4.85, 38.46], [-7.73, 7.31, 38.14], [-4.64, 7.29, 37.24], [-6.33, 5.39, 36.9], [-6.88, 8.3, 35.97], [-8.45, 6.34, 35.72], [-5.36, 6.35, 34.78], [-7.06, 4.46, 34.44], [-7.6, 7.33, 33.53], [-9.29, 5.44, 33.19], [-6.19, 5.45, 32.25], [-5.62, 7.86, 32.0], [-8.33, 6.43, 31.12], [-7.83, 8.9, 30.57], [-6.89, 4.51, 29.84], [-6.36, 6.96, 29.53], [-8.54, 6.34, 28.6], [-6.82, 8.34, 42.79], [-6.85, 12.02, 42.18], [-6.97, 2.85, 41.84], [-5.32, 10.11, 41.04], [-9.19, 3.87, 40.44], [-7.55, 11.13, 39.68], [-3.33, 10.63, 39.44], [-6.01, 9.22, 38.46], [-5.55, 11.68, 38.14], [-6.82, 2.92, 37.24], [-4.15, 9.76, 36.9], [-9.06, 3.94, 35.97], [-6.27, 10.71, 35.72], [-3.18, 10.71, 34.78], [-4.88, 8.82, 34.44], [-5.41, 11.7, 33.52], [-7.14, 9.8, 33.23], [-4.01, 9.84, 32.23], [-7.8, 3.5, 31.98], [-6.18, 10.79, 31.25], [-10.0, 4.52, 30.57], [-4.75, 8.89, 29.84], [-4.1, 11.37, 29.43], [-6.34, 10.75, 28.93]], "largest_force_eV_per_A": 0.036}, "notes_on_the_results": {"warnings": ["The joined cell has rearranged, moving an atom of Si in TiSi₂ by 2.0 Å, and another search could end elsewhere."]}, "run_times": ["structure search with the learned potential PET-MAD and D3 (270 atoms): 499 s on 16 vCPUs (AMD EPYC).", "r²SCAN+rVV10 potentials and edges of a bulk crystal in our DFT code (6 atoms): 4 s on 16 vCPUs (AMD EPYC).", "HSE06 band edges of a bulk crystal in our DFT code (6 atoms): 12 s on 16 vCPUs (AMD EPYC).", "r²SCAN+rVV10 relaxation of a slab in our DFT code, 3 runs (126 to 270 atoms): 157 to 2,250 s each on 16 vCPUs (Intel Xeon).", "r²SCAN+rVV10 single point of a slab in our DFT code, 3 runs (126 to 270 atoms): 111 to 919 s each on 16 vCPUs (AMD EPYC, Intel Xeon)."]}